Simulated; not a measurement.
{"formula": "HfVSe4", "space_group": "C2/m", "property": "Bader charges", "method": {"name": "r²SCAN+rVV10, with Bader's analysis of the density", "program": "our DFT code", "known_error": "In our tests on over 100 crystals, our DFT code's and VASP's mean charges of an element differed by 0.01 e in the median, and by about 0.3 e at most, in perchlorates, where our DFT code's match a calculation with all the electrons."}, "notes": ["Sites are numbered by element in the order of the structure's list, and are given only where an element's atoms differ by 0.05 e or more.", "A Bader charge is not an oxidation state: in a salt it's usually smaller, and in an alloy it also counts how the atoms share the space.", "Our own script averages the atoms' charges, and gives any maximum of the density on a bond between two like atoms of a non-metal or metalloid to those atoms.", "Electrons between the atoms, as in an electride, count as an atom's unless the density has a maximum there.", "The values leave out spin–orbit coupling.", "The remaining notes are on the crystal's structure and ground state.", "Without a U, r²SCAN+rVV10 can turn an insulating sulfide or selenide with moments into a metal, as r²SCAN did GaV₄S₈ in our tests, though most such metals had no gap in HSE06 either.", "r²SCAN+rVV10 can give a metal moments that are too large, or that the real one lacks, and can choose the wrong order."], "caution": "The crystal's structure or ground state is in some doubt; see the notes after the results.", "structure": {"cell": {"a": 13.758, "b": 3.594, "c": 6.228, "beta": 116.77}, "sites": [["Hf", "2a", 0, 0, 0], ["V", "2d", 0, 0.5, 0.5], ["Se", "4i", 0.1237, 0, 0.7759], ["Se", "4i", 0.3713, 0, 0.6963]], "relaxed_in": "r²SCAN+rVV10", "starting_structure": "a guess, made by putting other elements into a structure that a learned potential had relaxed, and scaling its cell"}, "values": {"mean_charges_e": {"Hf": 2.01, "V": 1.43, "Se": -0.86}, "charges_of_unlike_sites_e": {"Se1": -0.82, "Se2": -0.9}, "mean_basin_volumes_Å3": {"Hf": 12.8, "V": 10.2, "Se": 28.6}}, "ground_state": {"method": "r²SCAN+rVV10", "program": "our DFT code", "energy_above_hull_meV_per_atom": 54, "magnetic_order": "ferromagnetic", "kind_of_order_is_decided_in_this_method": false}, "notes_on_the_results": {"notes": ["The remaining notes are on the crystal's structure and ground state.", "The magnetic order is undecided, since the lowest states are too close to rank with confidence."]}, "run_times": {"this_property": ["Our DFT code, r²SCAN+rVV10 single point with Bader charges (6 atoms, 648 k-points, spin-polarised): 44 s on 16 vCPUs (AMD EPYC)."]}}